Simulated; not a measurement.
{"formula": "FrCo5Se8", "space_group": "C2/m", "property": "magnetic ground state among collinear orders", "method": {"name": "r²SCAN", "program": "dft", "known_error": "On metals of V to Ni other than oxides and halides in our tests, it told rightly whether a magnet has a net moment or is an antiferromagnet in 82 of 96, made strong magnets' net moments 14% too large on average, and gave moments to 13 of 22 that have no magnetic order."}, "notes": ["The values leave out spin–orbit coupling.", "Nearly all the compounds of Fr from which the hull is built are copies of like elements' compounds, so a missing competing phase is likelier than usual."], "caution": "Some of these results are doubtful; see the notes after them.", "structure": {"cell": {"a": 18.383, "b": 3.559, "c": 8.669, "beta": 105.2}, "sites": [["Fr", "2a", 0, 0, 0], ["Co", "2d", 0, 0.5, 0.5], ["Co", "4i", 0.1618, 0, 0.4885], ["Co", "4i", 0.2053, 0, 0.8257], ["Se", "4i", 0.0754, 0, 0.6425], ["Se", "4i", 0.2591, 0, 0.3436], ["Se", "4i", 0.3218, 0, 0.0179], ["Se", "4i", 0.4084, 0, 0.6508]], "relaxed_in": "r²SCAN", "starting_structure": "a guess, made by putting other elements into another crystal's structure, with its cell estimated from like compounds, by learned potentials and a fit to DFT's volumes"}, "values": {"magnetic_order": "none", "kind_of_order_is_decided_in_this_method": true, "net_moment_μB_per_formula_unit": 0.0}, "ground_state": {"method": "r²SCAN", "program": "dft", "energy_above_hull_meV_per_atom": 35}, "notes_on_the_results": {"notes": ["This is the lowest state found from 13 collinear starts. With the two compared states relaxed and with the full k-points, this state lies 188 meV per magnetic atom below parallel spins. Of the final runs with clear moments, the lowest is antiferromagnetic, with moments of up to 1.9 μB, and lies 182 meV per magnetic atom above the ground state. The atoms that count as magnetic here are 2/5 of the Co.", "The ground state's bands, in r²SCAN, touch or overlap only slightly, and that functional can close a real gap.", "Spin–orbit coupling takes the ground state's density of states at the Fermi level from 0.08 to 0.12 per eV per atom."]}}